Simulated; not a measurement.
{"series": "Adsorption of the compounds SiX4 on bare C54-TiSi₂(001)", "what_changes": "the ligands", "about": "These values are gathered from the members' own records, and the series may have further members that aren't given here. A pair of members is compared in the methods that have both. The methods disagree on it if two put it in opposite orders, each by more than any stated margin, and it's otherwise too close to tell if one is within that margin. Signs are counted likewise. A percentage is null where the mean size is within the margin. Agreement between methods doesn't show that they're right.", "quantities": [{"quantity": "adsorption energy, in eV", "methods_and_checks": ["Plane-wave PAW DFT, with one adsorbate in a periodic slab's cell. A learned potential proposed the poses, r²SCAN+rVV10 relaxed the best, and the other functionals took its lowest structure, which they relaxed again on metals and left as it was elsewhere, so another form may be lower in them. Each value is for the lowest structure found in which the adsorbate stays whole, counted from the clean slab and the free adsorbate, and is negative for binding. A member that reacted in every start, or in effect in its lowest structure, is missing. Reactions weren't searched for and no barrier was calculated, so a member with no remark on a lower product may be only metastable too. Members can also differ in their cell, as each one's coverage shows, and unlike surfaces in their slab's thickness and in how fully they're ended."], "members": [{"member": "SiH4", "note": "0.6 per nm²; H bonded to the surface's Ti at 1.85 Å; counted from a metastable form of the clean slab; its class is unchecked against measurements; its own record has a doubt", "r²SCAN+rVV10": -1.02, "rev-vdW-DF2": -0.95, "optB88-vdW": -0.98, "RPBE": -0.37}, {"member": "SiF4", "note": "0.6 per nm²; F bonded to the surface's Ti at 2.02 Å, with 2 Si–Si and 2 Si–Ti bonds of the slab opened; counted from a metastable form of the clean slab; its class is unchecked against measurements", "r²SCAN+rVV10": -1.41, "rev-vdW-DF2": -1.26, "optB88-vdW": -1.53}, {"member": "SiCl4", "note": "0.6 per nm²; Cl bonded to the surface's Ti at 2.81 Å; counted from a metastable form of the clean slab; the search also met a lower product of a reaction, at -2.83 eV in r²SCAN+rVV10; its class is unchecked against measurements", "r²SCAN+rVV10": -0.73, "optB88-vdW": -0.8}, {"member": "SiBr4", "note": "0.6 per nm²; Br bonded to the surface's Ti at 2.54 Å, with 2 Br–Si bonds much stretched; counted from a metastable form of the clean slab; the search also met a lower product of a reaction, at -4.35 eV in r²SCAN+rVV10; its class is unchecked against measurements; its own record has a doubt", "r²SCAN+rVV10": -2.98, "rev-vdW-DF2": -3.12, "optB88-vdW": -3.21}, {"member": "SiI4", "note": "0.6 per nm²; I bonded to the surface's Ti at 2.78 Å, with 1 I–Si bond much stretched, with 3 Si–Si bonds of the slab opened; counted from a metastable form of the clean slab; the search also met a lower product of a reaction, at -6.47 eV in r²SCAN+rVV10; its class is unchecked against measurements; its own record has a doubt", "r²SCAN+rVV10": -3.46, "rev-vdW-DF2": -3.57, "optB88-vdW": -3.63}, {"member": "SiMe4", "note": "0.6 per nm²; H partly bonded to the surface's Ti at 2.40 Å; counted from a metastable form of the clean slab; its class is unchecked against measurements", "r²SCAN+rVV10": -0.71, "rev-vdW-DF2": -0.66, "optB88-vdW": -0.73}, {"member": "Si(OEt)4", "note": "0.6 per nm²; O bonded to the surface's Ti at 2.01 Å; counted from a metastable form of the clean slab; its class is unchecked against measurements", "r²SCAN+rVV10": -1.95, "rev-vdW-DF2": -2.03, "optB88-vdW": -2.09}], "agreement": {"margin": 0.05, "all methods": {"on_each_member's_sign": {"agree": 7, "disagree": 0}, "on_each_pair's_order": {"agree": 20, "disagree": 0, "too_close_to_tell": 1}}, "optB88-vdW against r²SCAN+rVV10": {"on_each_member's_sign": {"agree": 7, "disagree": 0}, "on_each_pair's_order": {"agree": 20, "disagree": 0, "too_close_to_tell": 1}, "mean_difference": -0.101, "mean_absolute_difference_as_percent_of_the_mean_size": 6.4, "mean_absolute_difference_in_changes_between_members_as_percent_of_their_mean_size": 8.6}, "rev-vdW-DF2 against r²SCAN+rVV10": {"on_each_member's_sign": {"agree": 6, "disagree": 0}, "on_each_pair's_order": {"agree": 15, "disagree": 0}, "mean_difference": -0.01, "mean_absolute_difference_as_percent_of_the_mean_size": 5.2, "mean_absolute_difference_in_changes_between_members_as_percent_of_their_mean_size": 10.5}}}]}